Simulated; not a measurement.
{"material": "R-3m CuInO₂(01-12) on 4H SiC(10-10)", "family": "junctions of semiconductors and insulators", "design": {"substrate": "SiC 4H", "film": "CuInO2", "fit": 1}, "method": "One abrupt interface between two stoichiometric slabs in vacuum, at 0 K, with the film strained to the substrate. Indices are on the axes of each space group's standard setting. Each crystal was relaxed beforehand in r²SCAN+rVV10 in VASP. The learned potential PET-MAD ranked its faces and endings, and with D3 chose the arrangement, and but for magnetic metals and some other magnets set the film's thinning and inner displacements and each slab's far face, which DFT holds as they are. r²SCAN+rVV10 in our DFT code (PAW, 480 eV, dipole correction) relaxed up to 6 Å on each side of the interface, and the same atoms of each slab alone, for up to three pairs of endings. The values are those of the pair with the highest work of separation less the cost of its two cuts, which is the potential's less what the bare slabs gain in DFT. Band edges are those of the unstrained bulk crystals in HSE06, plus any spin–orbit shift from r²SCAN in VASP, lined up by the atoms' potentials in each slab's middle, and followed to the interface along any field there.", "check_against_measurements": {"summary": "The valence offsets were compared with published measurements on 103 pairs, whatever face was measured, and the conduction offsets on 40, many of them derived from measured gaps. They were 0.91 and 0.93 eV off (root mean square). Half of the valence offsets were within 0.38 eV, but 19 missed by over 1 eV, and the worst by 3.9 eV. Sorted afterwards, those with a face that is said to be made neutral by a partly filled plane, or with a warning of a field, did no better than predicting no change, and those with a gap of over 6 eV were about 1.2 eV off. The work and the dipole are unchecked. About a fifth of the library was added after this comparison: most of its magnets, ordered alloys and semimetals, every crystal of over 24 atoms, and those with Pr, Nd or a noble gas.", "properties": {"valence offset": {"bar": "missed, with a mean error in a change of 0.92 eV, against a bar of 0.35 and 1.76 for predicting no change", "least_change_taken_as_resolved": "0.95 eV"}, "conduction offset": {"bar": "missed, with a mean error in a change of 0.70 eV, against a bar of 0.35 and 1.42 for predicting no change", "least_change_taken_as_resolved": "0.95 eV"}}}, "known_limit": "Our DFT code often warns that a k-mesh, which is shifted off Γ, lacks the crystal's symmetry. For 107 bulk crystals with that warning, the HSE06 gaps were within 0.1 eV of VASP's. Its effect on the slabs is untested.", "warnings": ["Nothing tests how far the two crystals would react in time, or whether this interface could be grown. Other faces, endings or oxygen contents can give very different values."], "caution": "Some of these results are doubtful; see the notes after them.", "substrate": {"formula": "SiC", "space_group": "P6_3mc (4H)", "lattice_lengths_A": [3.074, 3.074, 10.063], "face": "(10-10)", "cells_in_the_ending": 1, "outer_planes_before_relaxing": "SiC, Si₂C₂ at 0.9 Å, SiC at 1.8 Å, SiC at 2.7 Å", "on_the_relaxed_bare_face": "each element's outermost atom lies at a depth of 0.0 Å for C and 0.1 Å for Si", "hse06_gap_eV": 3.14, "r2scan_rvv10_gap_without_spin_orbit_coupling_eV": 2.57, "spin_orbit_coupling_included": false, "bare_ionisation_energy_eV": 6.4, "bare_electron_affinity_eV": 3.25}, "film": {"formula": "CuInO2", "space_group": "R-3m", "lattice_lengths_A": [3.299, 3.299, 17.358], "face": "(01-12)", "cells_in_the_ending": 1, "outer_planes_before_relaxing": "O, CuIn at 0.6 Å, O at 1.1 Å, O at 2.7 Å", "on_the_relaxed_bare_face": "each element's outermost atom lies at a depth of 0.0 Å for O, 0.5 Å for Cu and 0.6 Å for In", "note": "The lattice lengths are the unstrained crystal's, and the bare levels the strained film's.", "hse06_gap_eV": 1.69, "r2scan_rvv10_gap_without_spin_orbit_coupling_eV": 0.66, "spin_orbit_coupling_included": true, "bare_ionisation_energy_eV": 5.59, "bare_electron_affinity_eV": 3.9}, "fit": "3 cells of CuInO₂(01-12) on 2 of SiC(10-10), with [01-1-1] along [1-210], in 61.9 Å² and 220 atoms; the film is strained by +1.7% and +0.9% in the plane and −1.3% along its normal", "values": {"valence_offset_eV": -0.48, "conduction_offset_eV": -1.93, "work_of_separation_J_per_m2": 2.53, "shortest_distance_across_A": 1.64, "interface_dipole_eV": -1.29, "alignment": "staggered (type II), with the lower conduction edge in CuInO₂ and the higher valence edge in SiC"}, "standard_errors": {}, "definitions": {"valence_offset_eV": "The film's valence edge less the substrate's.", "conduction_offset_eV": "The film's conduction edge less the substrate's.", "work_of_separation_J_per_m2": "The energy to part the interface into two relaxed slabs, with the film still strained.", "shortest_distance_across_A": "The shortest distance between an atom of the substrate and one of the film.", "interface_dipole_eV": "How far joining raises the film's levels against the substrate's, from where a common vacuum level puts them."}, "search": ["the learned potential PET-MAD, with D3's dispersion, relaxed 32 placings, and has a work of separation of 2.75 J/m² for this one", "SiC ends, before relaxing and in one cell of its face, in SiC, Si₂C₂ at 0.9 Å, SiC at 1.8 Å, SiC at 2.7 Å", "CuInO₂ ends, before relaxing and in one cell of its face, in O, CuIn at 0.6 Å, O at 1.1 Å, O at 2.7 Å"], "other_endings": [], "bonding": "shortest distance across 1.64 Å (O–Si, the film's atom first); contacts within 1.17 times their covalent radii and 0.7 Å of both atoms' shortest: O–Si 4.8 per nm² at 1.64–1.71 Å, Cu–C 3.2 per nm² at 1.95–2.07 Å, In–C 3.2 per nm² at 2.19–2.31 Å, Cu–Si 1.6 per nm² at 2.46 Å, In–Si 1.6 per nm² at 2.56 Å", "structure": {"cell_A": [[6.148, 0.0, 0.0], [0.0, 10.063, 0.0], [0.0, 0.0, 56.0]], "symbols": "Si C Si Si C C Si C Si C Si Si C C Si C Si C Si Si C C Si C Si C Si Si C C Si C Si C Si Si C C Si C Si C Si Si C C Si C Si C Si Si C C Si C Si C Si Si C C Si C Si C Si Si C C Si C Si C Si Si C C Si C Si C Si Si C C Si C Si C Si Si C C Si C Si C Si Si C C Si C Si C Si Si C C Si C O Cu In O O Cu In O O Cu In O O Cu In O O Cu In O O Cu In O O Cu In O O Cu In O O Cu In O O Cu In O O Cu In O O Cu In O O Cu In O O Cu In O O Cu In O O Cu In O O Cu In O O Cu In O O Cu In O O Cu In O O Cu In O O Cu In O O Cu In O O Cu In O O Cu In O O Cu In O O Cu In O", "substrate_atoms": 112, "positions_from_the_learned_potential_A": [[1.54, 2.4, 7.52], [1.54, 0.69, 7.46], [3.07, 9.98, 8.07], [3.07, 5.07, 8.38], [3.07, 8.19, 8.31], [3.07, 3.26, 8.08], [1.54, 7.62, 9.04], [1.54, 5.69, 9.11], [0.0, 2.47, 10.02], [6.15, 0.63, 9.99], [1.54, 0.0, 10.86], [1.54, 5.05, 10.92], [1.54, 8.18, 10.9], [1.54, 3.17, 10.85], [3.07, 7.58, 11.76], [3.07, 5.66, 11.76], [1.54, 2.52, 12.65], [1.54, 0.62, 12.65], [3.07, 0.0, 13.54], [3.07, 5.03, 13.54], [3.07, 8.18, 13.54], [3.07, 3.15, 13.54], [1.54, 7.55, 14.43], [1.54, 5.66, 14.43], [0.0, 2.52, 15.32], [0.0, 0.62, 15.32], [1.54, 0.0, 16.2], [1.54, 5.03, 16.2], [1.54, 8.18, 16.2], [1.54, 3.15, 16.2], [3.07, 7.55, 17.09], [3.07, 5.66, 17.09], [1.54, 2.52, 17.98], [1.54, 0.62, 17.98], [3.07, 0.0, 18.86], [3.07, 5.03, 18.86], [3.07, 8.18, 18.86], [3.07, 3.15, 18.86], [1.54, 7.55, 19.75], [1.54, 5.66, 19.75], [0.0, 2.53, 20.67], [6.15, 0.64, 20.63], [1.52, 0.02, 21.54], [1.52, 5.03, 21.53], [1.53, 8.2, 21.51], [1.55, 3.15, 21.56], [3.06, 7.53, 22.38], [3.05, 5.66, 22.39], [1.55, 2.55, 23.41], [1.52, 0.66, 23.32], [6.12, 0.02, 24.2], [6.13, 5.04, 24.18], [0.02, 8.23, 24.17], [0.02, 3.17, 24.21], [1.54, 7.54, 25.08], [1.5, 5.73, 24.95], [4.61, 2.4, 7.52], [4.61, 0.69, 7.46], [6.15, 9.98, 8.07], [6.15, 5.07, 8.38], [6.15, 8.19, 8.31], [6.15, 3.26, 8.08], [4.61, 7.62, 9.04], [4.61, 5.69, 9.11], [3.07, 2.47, 10.02], [3.07, 0.63, 9.99], [4.61, 0.0, 10.86], [4.61, 5.05, 10.92], [4.61, 8.18, 10.9], [4.61, 3.17, 10.85], [6.15, 7.58, 11.76], [6.15, 5.66, 11.76], [4.61, 2.52, 12.65], [4.61, 0.62, 12.65], [6.15, 0.0, 13.54], [6.15, 5.03, 13.54], [6.15, 8.18, 13.54], [6.15, 3.15, 13.54], [4.61, 7.55, 14.43], [4.61, 5.66, 14.43], [3.07, 2.52, 15.32], [3.07, 0.62, 15.32], [4.61, 0.0, 16.2], [4.61, 5.03, 16.2], [4.61, 8.18, 16.2], [4.61, 3.15, 16.2], [6.15, 7.55, 17.09], [6.15, 5.66, 17.09], [4.61, 2.52, 17.98], [4.61, 0.62, 17.98], [6.15, 0.0, 18.86], [6.15, 5.03, 18.86], [6.15, 8.18, 18.86], [6.15, 3.15, 18.86], [4.61, 7.55, 19.75], [4.61, 5.66, 19.75], [3.07, 2.53, 20.66], [3.07, 0.63, 20.64], [4.61, 0.01, 21.52], [4.59, 5.04, 21.53], [4.61, 8.19, 21.52], [4.61, 3.16, 21.54], [0.01, 7.54, 22.4], [6.13, 5.66, 22.37], [4.63, 2.55, 23.38], [4.61, 0.65, 23.28], [3.08, 10.05, 24.08], [3.05, 5.06, 24.2], [3.04, 8.19, 24.12], [3.11, 3.18, 24.27], [4.6, 7.58, 24.91], [4.59, 5.76, 24.93], [0.68, 4.7, 48.54], [5.08, 4.69, 47.99], [1.82, 3.02, 47.99], [3.27, 4.69, 47.6], [1.68, 3.02, 45.85], [6.08, 3.02, 45.32], [3.02, 4.7, 45.42], [4.31, 3.02, 44.86], [2.6, 4.7, 43.28], [0.84, 4.7, 42.73], [3.92, 3.02, 42.73], [5.23, 4.69, 42.19], [3.5, 3.02, 40.6], [1.75, 3.02, 40.06], [4.82, 4.69, 40.06], [6.14, 3.01, 39.51], [4.41, 4.7, 37.93], [2.65, 4.7, 37.38], [5.72, 3.02, 37.38], [0.89, 4.69, 36.83], [5.31, 3.02, 35.25], [3.55, 3.02, 34.7], [0.48, 4.69, 34.7], [1.79, 3.01, 34.15], [0.06, 4.7, 32.57], [4.45, 4.7, 32.02], [1.38, 3.02, 32.02], [2.69, 1.33, 31.48], [0.96, 3.06, 29.94], [5.35, 3.04, 29.4], [2.39, 4.62, 29.38], [3.6, 2.87, 28.99], [2.51, 4.74, 27.32], [0.41, 2.32, 25.98], [3.48, 2.97, 26.56], [6.02, 0.44, 25.77], [0.68, 8.05, 48.54], [5.08, 8.05, 47.99], [1.82, 6.37, 47.99], [3.27, 8.05, 47.6], [1.68, 6.37, 45.85], [6.08, 6.37, 45.32], [3.02, 8.05, 45.42], [4.31, 6.37, 44.86], [2.6, 8.05, 43.28], [0.84, 8.05, 42.73], [3.92, 6.37, 42.73], [5.23, 8.04, 42.19], [3.5, 6.38, 40.6], [1.75, 6.37, 40.06], [4.82, 8.05, 40.06], [6.14, 6.36, 39.51], [4.41, 8.05, 37.93], [2.65, 8.05, 37.38], [5.72, 6.37, 37.38], [0.89, 8.04, 36.83], [5.31, 6.38, 35.25], [3.55, 6.37, 34.7], [0.48, 8.05, 34.7], [1.79, 6.36, 34.15], [0.06, 8.05, 32.57], [4.45, 8.05, 32.02], [1.38, 6.37, 32.02], [2.69, 4.69, 31.48], [1.07, 6.39, 29.86], [5.44, 6.55, 29.6], [2.32, 8.04, 29.31], [3.72, 6.44, 29.04], [1.7, 8.16, 26.66], [0.79, 4.66, 26.46], [4.39, 5.8, 27.11], [5.4, 3.85, 27.31], [0.68, 1.34, 48.54], [5.08, 1.34, 47.99], [1.82, 9.73, 47.99], [3.27, 1.34, 47.6], [1.68, 9.73, 45.85], [6.08, 9.73, 45.32], [3.02, 1.34, 45.42], [4.31, 9.73, 44.86], [2.6, 1.34, 43.28], [0.84, 1.34, 42.73], [3.92, 9.72, 42.73], [5.23, 1.33, 42.19], [3.5, 9.73, 40.6], [1.75, 9.73, 40.06], [4.82, 1.34, 40.06], [6.14, 9.72, 39.51], [4.41, 1.34, 37.93], [2.65, 1.34, 37.38], [5.72, 9.72, 37.38], [0.89, 1.33, 36.83], [5.31, 9.73, 35.25], [3.55, 9.73, 34.7], [0.48, 1.34, 34.7], [1.79, 9.72, 34.15], [0.06, 1.34, 32.57], [4.45, 1.34, 32.02], [1.38, 9.72, 32.02], [2.69, 8.04, 31.48], [0.91, 9.68, 29.84], [5.28, 9.66, 29.32], [2.19, 1.36, 29.32], [3.51, 9.7, 28.7], [1.92, 1.62, 27.23], [6.12, 8.97, 27.13], [3.1, 9.9, 26.6], [4.5, 8.03, 26.53]], "relaxed_positions_A": [[1.54, 2.4, 7.52], [1.54, 0.69, 7.46], [3.07, 9.98, 8.07], [3.07, 5.07, 8.38], [3.07, 8.19, 8.31], [3.07, 3.26, 8.08], [1.54, 7.62, 9.04], [1.54, 5.69, 9.11], [0.0, 2.47, 10.02], [6.15, 0.63, 9.99], [1.54, 0.0, 10.86], [1.54, 5.05, 10.92], [1.54, 8.18, 10.9], [1.54, 3.17, 10.85], [3.07, 7.58, 11.76], [3.07, 5.66, 11.76], [1.54, 2.52, 12.65], [1.54, 0.62, 12.65], [3.07, 0.0, 13.54], [3.07, 5.03, 13.54], [3.07, 8.18, 13.54], [3.07, 3.15, 13.54], [1.54, 7.55, 14.43], [1.54, 5.66, 14.43], [0.0, 2.52, 15.32], [0.0, 0.62, 15.32], [1.54, 0.0, 16.2], [1.54, 5.03, 16.2], [1.54, 8.18, 16.2], [1.54, 3.15, 16.2], [3.07, 7.55, 17.09], [3.07, 5.66, 17.09], [1.54, 2.52, 17.98], [1.54, 0.62, 17.98], [3.07, 0.0, 18.86], [3.07, 5.03, 18.86], [3.07, 8.18, 18.86], [3.07, 3.15, 18.86], [1.54, 7.55, 19.75], [1.54, 5.66, 19.75], [0.0, 2.53, 20.67], [6.16, 0.63, 20.64], [1.54, 0.01, 21.53], [1.53, 5.03, 21.53], [1.54, 8.19, 21.51], [1.55, 3.15, 21.56], [3.07, 7.53, 22.38], [3.07, 5.65, 22.4], [1.57, 2.53, 23.39], [1.54, 0.65, 23.32], [6.15, 0.0, 24.16], [6.14, 5.06, 24.16], [0.03, 8.21, 24.19], [0.02, 3.17, 24.19], [1.55, 7.54, 25.1], [1.51, 5.72, 24.98], [4.61, 2.4, 7.52], [4.61, 0.69, 7.46], [6.15, 9.98, 8.07], [6.15, 5.07, 8.38], [6.15, 8.19, 8.31], [6.15, 3.26, 8.08], [4.61, 7.62, 9.04], [4.61, 5.69, 9.11], [3.07, 2.47, 10.02], [3.07, 0.63, 9.99], [4.61, 0.0, 10.86], [4.61, 5.05, 10.92], [4.61, 8.18, 10.9], [4.61, 3.17, 10.85], [6.15, 7.58, 11.76], [6.15, 5.66, 11.76], [4.61, 2.52, 12.65], [4.61, 0.62, 12.65], [6.15, 0.0, 13.54], [6.15, 5.03, 13.54], [6.15, 8.18, 13.54], [6.15, 3.15, 13.54], [4.61, 7.55, 14.43], [4.61, 5.66, 14.43], [3.07, 2.52, 15.32], [3.07, 0.62, 15.32], [4.61, 0.0, 16.2], [4.61, 5.03, 16.2], [4.61, 8.18, 16.2], [4.61, 3.15, 16.2], [6.15, 7.55, 17.09], [6.15, 5.66, 17.09], [4.61, 2.52, 17.98], [4.61, 0.62, 17.98], [6.15, 0.0, 18.86], [6.15, 5.03, 18.86], [6.15, 8.18, 18.86], [6.15, 3.15, 18.86], [4.61, 7.55, 19.75], [4.61, 5.66, 19.75], [3.08, 2.52, 20.66], [3.08, 0.63, 20.64], [4.62, 0.02, 21.52], [4.61, 5.04, 21.52], [4.61, 8.19, 21.52], [4.62, 3.16, 21.55], [0.01, 7.56, 22.4], [6.14, 5.67, 22.38], [4.62, 2.54, 23.37], [4.63, 0.65, 23.29], [3.1, 10.04, 24.11], [3.05, 5.05, 24.21], [3.06, 8.18, 24.14], [3.11, 3.18, 24.27], [4.62, 7.56, 24.95], [4.6, 5.74, 24.95], [0.68, 4.61, 48.59], [5.08, 4.61, 48.04], [1.82, 2.94, 48.04], [3.27, 4.61, 47.66], [1.68, 2.94, 45.9], [6.08, 2.94, 45.37], [3.02, 4.61, 45.47], [4.31, 2.94, 44.91], [2.6, 4.62, 43.34], [0.84, 4.62, 42.79], [3.92, 2.93, 42.79], [5.23, 4.61, 42.24], [3.5, 2.94, 40.66], [1.74, 2.94, 40.11], [4.82, 4.61, 40.11], [6.13, 2.93, 39.56], [4.4, 4.62, 37.98], [2.65, 4.62, 37.43], [5.72, 2.93, 37.43], [0.89, 4.61, 36.88], [5.31, 2.94, 35.3], [3.55, 2.94, 34.75], [0.48, 4.61, 34.75], [1.79, 2.93, 34.21], [0.06, 4.62, 32.62], [4.45, 4.62, 32.08], [1.38, 2.93, 32.08], [2.69, 1.25, 31.53], [0.98, 2.99, 29.98], [5.39, 2.95, 29.37], [2.42, 4.54, 29.43], [3.64, 2.78, 28.98], [2.54, 4.66, 27.37], [0.06, 2.34, 26.09], [3.31, 2.85, 26.55], [6.08, 0.49, 25.72], [0.68, 7.97, 48.59], [5.08, 7.97, 48.04], [1.82, 6.29, 48.04], [3.27, 7.97, 47.66], [1.68, 6.29, 45.9], [6.08, 6.29, 45.37], [3.02, 7.97, 45.47], [4.31, 6.29, 44.91], [2.6, 7.97, 43.34], [0.84, 7.97, 42.79], [3.92, 6.29, 42.79], [5.23, 7.96, 42.24], [3.5, 6.29, 40.66], [1.74, 6.29, 40.11], [4.82, 7.97, 40.11], [6.13, 6.28, 39.56], [4.4, 7.97, 37.98], [2.65, 7.97, 37.43], [5.72, 6.29, 37.43], [0.89, 7.96, 36.88], [5.31, 6.29, 35.3], [3.55, 6.29, 34.75], [0.48, 7.97, 34.75], [1.79, 6.28, 34.21], [0.06, 7.97, 32.62], [4.45, 7.97, 32.08], [1.38, 6.29, 32.08], [2.69, 4.61, 31.53], [1.09, 6.3, 29.9], [5.45, 6.42, 29.61], [2.33, 7.95, 29.36], [3.73, 6.36, 29.07], [1.67, 8.17, 26.69], [0.75, 4.72, 26.47], [4.4, 5.72, 27.13], [5.55, 3.67, 27.35], [0.68, 1.26, 48.59], [5.08, 1.26, 48.04], [1.82, 9.65, 48.04], [3.27, 1.26, 47.66], [1.68, 9.64, 45.9], [6.08, 9.65, 45.37], [3.02, 1.26, 45.47], [4.31, 9.64, 44.91], [2.6, 1.26, 43.34], [0.84, 1.26, 42.79], [3.92, 9.64, 42.79], [5.23, 1.25, 42.24], [3.5, 9.65, 40.66], [1.74, 9.65, 40.11], [4.82, 1.26, 40.11], [6.13, 9.64, 39.56], [4.4, 1.26, 37.98], [2.65, 1.26, 37.43], [5.72, 9.64, 37.43], [0.89, 1.25, 36.88], [5.31, 9.65, 35.3], [3.55, 9.65, 34.75], [0.48, 1.26, 34.75], [1.79, 9.64, 34.21], [0.06, 1.26, 32.62], [4.45, 1.26, 32.08], [1.38, 9.64, 32.08], [2.69, 7.96, 31.53], [0.92, 9.59, 29.9], [5.29, 9.6, 29.39], [2.21, 1.28, 29.38], [3.53, 9.62, 28.8], [1.85, 1.5, 27.32], [6.07, 9.16, 27.11], [3.1, 9.84, 26.67], [4.55, 7.98, 26.58]], "largest_force_eV_per_A": 0.151}, "notes_on_the_results": {"warnings": ["The slab of SiC carries a field, by which its levels are put 0.18 eV higher at the interface than in its middle. The values are less sure for that.", "Alone, the slab of SiC has states deep in its gap, as a face that isn't fully reconstructed does. Its bare levels, the dipole and the work may therefore be far from a real surface's, and so may the line-up where the crystals hardly bond.", "The joined cell has rearranged, moving an atom of O in CuInO₂ by 1.8 Å, and another search could end elsewhere."]}, "run_times": ["structure search with the learned potential PET-MAD and D3 (220 atoms): 788 s on 16 vCPUs (AMD EPYC).", "r²SCAN+rVV10 potentials and edges of a bulk crystal in our DFT code, 2 runs (4 to 8 atoms): 5 to 9 s each on 16 vCPUs (AMD EPYC).", "HSE06 band edges of a bulk crystal in our DFT code, 2 runs (4 to 8 atoms): 6 to 9 s each on 16 vCPUs (AMD EPYC).", "r²SCAN+rVV10 relaxation of a slab in our DFT code, 3 runs (108 to 220 atoms): 160 to 2,726 s each on 16 vCPUs (Intel Xeon).", "r²SCAN+rVV10 single point of a slab in our DFT code, 3 runs (108 to 220 atoms): 26 to 443 s each on 16 vCPUs (AMD EPYC, Intel Xeon)."]}